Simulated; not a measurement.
{"material": "Fddd TiSi₂(010) on R-3m YOF(0001)", "family": "metals on semiconductors and insulators", "design": {"substrate": "YOF", "film": "TiSi2", "fit": 1}, "method": "One abrupt interface between two stoichiometric slabs in vacuum, at 0 K, with the film strained to the substrate. Indices are on the axes of each space group's standard setting. Each crystal was relaxed beforehand in r²SCAN+rVV10 in VASP. The learned potential PET-MAD ranked its faces and endings, and with D3 chose the arrangement, and but for magnetic metals and some other magnets set the film's thinning and inner displacements and each slab's far face, which DFT holds as they are. r²SCAN+rVV10 in our DFT code (PAW, 480 eV, dipole correction) relaxed up to 6 Å on each side of the interface, and the same atoms of each slab alone, for up to three pairs of endings. The values are those of the pair with the highest work of separation less the cost of its two cuts, which is the potential's less what the bare slabs gain in DFT. Band edges are those of the unstrained bulk crystals in HSE06, plus any spin–orbit shift from r²SCAN in VASP, lined up by the atoms' potentials in each slab's middle, and followed to the interface along any field there.", "check_against_measurements": {"summary": "The barriers were compared with published measurements on 249 pairs, whatever face was measured and with a pair's two barriers related by its measured gap, and were 0.45 eV off for electrons and 0.53 for holes (root mean square), with the largest misses on wide gaps. Their differences between two substrates under one metal beat predicting none, though for electrons only narrowly without the gaps of over 5 eV, but those between two metals on one substrate didn't: they were 0.44 eV off against 0.38, though 70% of those measured at 0.2 eV or more had the right sign. The works were compared with those of 62 pairs, mostly from liquid drops on ceramics or glass and then raised by 28% (the median by which the solid metals' calculated surface energies exceed their liquids' measured surface tensions), and were 0.76 J/m² too high on average, most of all on nitrides, SiC and diamond, and their differences were worse than predicting none (1.04 against 0.54 J/m²). The dipole is unchecked. Where two metals' barriers were calculated to differ by 0.65 eV or more, the measured difference was typically a third of that, so a ranking of metals is the calculation's, and may not hold in real contacts. The 25 electron barriers that were calculated at 0.6 eV or less, with 1.5 eV or more for holes, were 0.5 eV too low on average. About a fifth of the library was added after this comparison: most of its magnets, ordered alloys and semimetals, every crystal of over 24 atoms, and those with Pr, Nd or a noble gas. Eleven electron barriers with those metals, seven of them Cr's, were then 0.77 eV off, or 0.43 without Cr on BN, which was 2.2 eV too low. Three more were stopped unfinished.", "properties": {"electron barrier": {"bar": "missed, with an error in a change of substrate of 0.63 eV, against a bar of 0.40 and 1.31 for predicting no change", "least_change_taken_as_resolved": "0.65 eV"}, "hole barrier": {"bar": "missed, with an error in a change of substrate of 0.80 eV, against a bar of 0.40 and 1.71 for predicting no change", "least_change_taken_as_resolved": "0.8 eV"}}, "failed": {"a barrier's change between two metals on one substrate": "an error of 0.44 eV, against a bar of 0.40 and 0.38 for predicting no change", "work of separation": "an error in a change of 1.04 J/m², against a bar of 0.45 and 0.54 for predicting no change"}}, "known_limit": "Against measurements of liquid metals on crystals with a gap, this method's works of separation did worse than predicting no change. They are those of ideal, clean faces, and can be many times the measured ones, above all on diamond, SiC and nitrides. Our DFT code often warns that a k-mesh, which is shifted off Γ, lacks the crystal's symmetry. For 107 bulk crystals with that warning, the HSE06 gaps were within 0.1 eV of VASP's. Its effect on the slabs is untested.", "warnings": ["Nothing tests how far the two crystals would react in time, or whether this interface could be grown. Other faces, endings or oxygen contents can give very different values."], "caution": "Some of these results are doubtful; see the notes after them.", "substrate": {"formula": "YOF", "space_group": "R-3m", "lattice_lengths_A": [3.786, 3.786, 18.832], "face": "(0001)", "cells_in_the_ending": 1, "outer_planes_before_relaxing": "F, Y at 1.0 Å, O at 1.6 Å", "on_the_relaxed_bare_face": "each element's outermost atom lies at a depth of 0.0 Å for F, 1.1 Å for Y and 1.6 Å for O", "hse06_gap_eV": 6.66, "r2scan_rvv10_gap_without_spin_orbit_coupling_eV": 5.47, "spin_orbit_coupling_included": true, "bare_ionisation_energy_eV": 7.53, "bare_electron_affinity_eV": 0.87}, "film": {"formula": "TiSi2", "space_group": "Fddd", "lattice_lengths_A": [4.777, 8.226, 8.508], "face": "(010)", "cells_in_the_ending": 1, "outer_planes_before_relaxing": "Si, Ti at 0.7 Å, Si at 1.4 Å, Si at 2.1 Å", "on_the_relaxed_bare_face": "each element's outermost atom lies at a depth of 0.0 Å for Si and 0.6 Å for Ti", "note": "The lattice lengths are the unstrained crystal's, and the bare levels the strained film's.", "bare_work_function_eV": 4.61}, "fit": "4 cells of TiSi₂(010) on 7 of YOF(0001), with [10-1] along [41-50], in 86.9 Å² and 198 atoms; the film is strained by +4.8% and +2.0% in the plane and −0.6% along its normal", "values": {"electron_barrier_eV": 2.21, "hole_barrier_eV": 4.45, "work_of_separation_J_per_m2": 0.58, "shortest_distance_across_A": 2.01, "interface_dipole_eV": 1.52}, "standard_errors": {}, "definitions": {"electron_barrier_eV": "The substrate's conduction edge less the Fermi level.", "hole_barrier_eV": "The Fermi level less the substrate's valence edge.", "work_of_separation_J_per_m2": "The energy to part the interface into two relaxed slabs, with the film still strained.", "shortest_distance_across_A": "The shortest distance between an atom of the substrate and one of the film.", "interface_dipole_eV": "How far joining raises the film's levels against the substrate's, from where a common vacuum level puts them."}, "search": ["the learned potential PET-MAD, with D3's dispersion, relaxed 32 placings, and has a work of separation of 0.88 J/m² for this one", "YOF ends, before relaxing and in one cell of its face, in F, Y at 1.0 Å, O at 1.6 Å", "TiSi₂ ends, before relaxing and in one cell of its face, in Si, Ti at 0.7 Å, Si at 1.4 Å, Si at 2.1 Å"], "other_endings": [], "bonding": "shortest distance across 2.01 Å (Ti–F, the film's atom first); contacts within 1.17 times their covalent radii and 0.7 Å of both atoms' shortest: Ti–F 4.6 per nm² at 2.01–2.35 Å, Si–Y 3.5 per nm² at 3.12–3.30 Å", "structure": {"cell_A": [[-1.893, 9.836, 0.0], [-7.572, -6.558, 0.0], [0.0, 0.0, 44.8]], "symbols": "F Y O O Y F F Y O O Y F F Y O O Y F F Y O O Y F F Y O O Y F F Y O O Y F F Y O O Y F F Y O O Y F F Y O O Y F F Y O O Y F F Y O O Y F F Y O O Y F F Y O O Y F F Y O O Y F F Y O O Y F F Y O O Y F F Y O O Y F F Y O O Y F F Y O O Y F F Y O O Y F F Y O O Y F Si Ti Si Si Ti Si Si Ti Si Si Ti Si Si Ti Si Si Ti Si Si Ti Si Si Ti Si Si Ti Si Si Ti Si Si Ti Si Si Ti Si Si Ti Si Si Ti Si Si Ti Si Si Ti Si Si Ti Si Si Ti Si Si Ti Si Si Ti Si Si Ti Si Si Ti Si Si Ti Si Si Ti Si", "substrate_atoms": 126, "positions_from_the_learned_potential_A": [[-3.78, -2.18, 7.1], [-5.68, -1.09, 8.17], [-5.68, -3.28, 8.74], [-5.68, -1.09, 10.42], [-7.57, 0.0, 10.98], [-3.79, -2.19, 12.04], [-3.79, -0.0, 13.4], [-3.79, -2.19, 14.45], [-5.68, -1.09, 15.0], [-3.79, -2.19, 16.72], [-5.68, -1.09, 17.27], [-5.68, -3.28, 18.32], [-5.68, -1.09, 19.72], [-7.55, 0.0, 20.7], [-3.85, -2.23, 21.33], [-3.7, -0.1, 23.06], [-3.87, -2.23, 23.59], [-5.5, -0.82, 24.93], [-5.68, 1.1, 7.1], [-7.57, 2.19, 8.17], [-7.57, 0.0, 8.74], [-7.57, 2.19, 10.42], [-0.0, 0.0, 10.98], [-5.68, 1.09, 12.04], [-5.68, 3.28, 13.4], [-5.68, 1.09, 14.45], [-7.57, 2.19, 15.0], [-5.68, 1.09, 16.72], [-7.57, 2.19, 17.27], [-7.57, 0.0, 18.32], [-7.56, 2.19, 19.74], [-0.01, 0.01, 20.73], [-5.63, 1.1, 21.31], [-5.64, 3.32, 22.98], [-5.64, 1.14, 23.53], [-7.5, 2.18, 24.46], [-1.89, 1.1, 7.1], [-3.79, 2.19, 8.17], [-3.78, 0.0, 8.74], [-3.79, 2.19, 10.42], [-5.68, 3.28, 10.98], [-1.89, 1.09, 12.04], [-1.89, 3.28, 13.4], [-1.89, 1.09, 14.45], [-3.79, 2.19, 15.0], [-1.89, 1.09, 16.72], [-3.79, 2.19, 17.27], [-3.79, 0.0, 18.32], [-3.79, 2.2, 19.72], [-5.66, 3.3, 20.7], [-1.92, 1.09, 21.28], [-1.89, 3.27, 22.93], [-1.93, 1.15, 23.49], [-3.78, 2.11, 24.48], [-3.78, 4.38, 7.1], [-5.68, 5.46, 8.17], [-5.68, 3.28, 8.74], [-5.68, 5.47, 10.42], [-5.68, -3.28, 10.98], [-3.79, 4.37, 12.04], [-3.79, 6.56, 13.4], [-3.79, 4.37, 14.45], [-5.68, 5.46, 15.0], [-3.79, 4.37, 16.72], [-5.68, 5.46, 17.27], [-5.68, 3.28, 18.32], [-5.68, 5.46, 19.72], [-5.71, -3.3, 20.71], [-3.77, 4.42, 21.31], [-3.87, 6.62, 23.12], [-3.76, 4.37, 23.57], [-5.86, 5.25, 24.92], [-7.57, 4.38, 7.1], [-7.57, -4.37, 8.17], [-9.46, 3.28, 8.74], [-7.57, -4.37, 10.42], [-1.89, 3.28, 10.98], [-7.57, 4.37, 12.04], [-5.68, -3.28, 13.4], [-7.57, 4.37, 14.45], [-7.57, -4.37, 15.0], [-7.57, 4.37, 16.72], [-7.57, -4.37, 17.27], [-9.47, 3.28, 18.32], [-7.58, -4.38, 19.72], [-1.91, 3.3, 20.68], [-7.58, 4.38, 21.31], [-5.77, -3.3, 23.18], [-7.54, 4.29, 23.55], [-0.76, 2.95, 25.23], [-7.57, -2.18, 7.1], [-1.89, 5.46, 8.17], [-1.89, 3.28, 8.74], [-1.89, 5.47, 10.42], [-3.79, 6.56, 10.98], [-7.57, -2.19, 12.04], [-7.57, -0.0, 13.4], [-7.57, -2.19, 14.45], [-1.89, 5.46, 15.0], [-7.57, -2.19, 16.72], [-1.89, 5.46, 17.27], [-1.89, 3.28, 18.32], [-1.89, 5.49, 19.73], [-3.81, 6.57, 20.75], [-7.56, -2.19, 21.28], [-7.48, -0.03, 22.98], [-7.65, -2.13, 23.52], [-1.91, 5.47, 24.45], [-1.89, 7.65, 7.1], [-1.89, -1.09, 8.17], [-3.78, 6.56, 8.74], [-1.89, -1.09, 10.42], [-3.79, 0.0, 10.98], [-1.89, 7.65, 12.04], [-1.89, 9.84, 13.4], [-1.89, 7.65, 14.45], [-1.89, -1.09, 15.0], [-1.89, 7.65, 16.72], [-1.89, -1.09, 17.27], [-3.79, 6.56, 18.32], [-1.9, -1.11, 19.74], [-3.78, -0.03, 20.72], [-1.89, 7.65, 21.34], [-0.05, 0.08, 23.07], [-1.8, 7.61, 23.55], [-2.88, 8.59, 25.26], [-6.36, 3.98, 37.7], [-7.56, 0.62, 37.1], [-8.14, 3.08, 36.34], [-5.68, 2.29, 36.0], [-6.17, 4.77, 35.17], [-7.6, 0.63, 34.41], [-8.06, 3.11, 33.84], [-5.7, 2.29, 33.17], [-6.17, 4.75, 32.45], [-7.59, 0.65, 31.82], [-8.05, 3.11, 31.09], [-5.7, 2.28, 30.37], [-6.17, 4.73, 29.82], [-7.59, 0.65, 29.18], [-4.23, 6.33, 28.34], [-5.76, 2.2, 27.61], [-6.07, 4.78, 26.99], [-7.78, 0.23, 26.69], [-5.41, -0.94, 37.7], [-6.61, -4.3, 37.1], [-7.19, -1.83, 36.34], [-4.73, -2.63, 36.0], [-5.23, -0.15, 35.17], [-6.66, -4.28, 34.41], [-7.12, -1.81, 33.84], [-4.75, -2.63, 33.17], [-5.23, -0.17, 32.45], [-6.65, -4.27, 31.82], [-7.13, -1.81, 31.08], [-4.76, -2.63, 30.44], [-5.24, -0.18, 29.8], [-6.66, -4.29, 29.08], [-3.45, 1.47, 28.19], [-4.97, -2.69, 28.01], [-5.31, -0.3, 26.99], [-6.82, -5.44, 26.67], [-2.57, 7.26, 37.7], [-3.77, 3.9, 37.1], [-4.35, 6.36, 36.34], [-1.89, 5.56, 36.0], [-2.39, 8.04, 35.17], [-3.82, 3.91, 34.41], [-4.28, 6.39, 33.84], [-1.91, 5.57, 33.17], [-2.39, 8.03, 32.45], [-3.81, 3.93, 31.82], [-4.29, 6.39, 31.09], [-1.91, 5.57, 30.41], [-2.4, 8.02, 29.86], [-3.8, 3.94, 29.21], [-7.92, 3.04, 28.39], [-2.0, 5.55, 27.88], [-2.38, 8.07, 27.12], [-3.8, 3.66, 26.75], [-1.62, 2.34, 37.7], [-2.82, -1.02, 37.1], [-3.4, 1.44, 36.34], [-0.94, 0.65, 36.0], [-1.44, 3.13, 35.17], [-2.87, -1.01, 34.41], [-3.33, 1.47, 33.84], [-0.97, 0.65, 33.17], [-1.44, 3.11, 32.45], [-2.86, -0.99, 31.82], [-3.34, 1.47, 31.05], [-0.95, 0.64, 30.44], [-1.44, 3.11, 29.85], [-2.87, -0.98, 29.07], [-7.19, -1.79, 28.26], [-1.14, 0.7, 27.98], [-1.4, 3.11, 27.09], [-3.2, -2.03, 26.68]], "relaxed_positions_A": [[-3.78, -2.18, 7.1], [-5.68, -1.09, 8.17], [-5.68, -3.28, 8.74], [-5.68, -1.09, 10.42], [-7.57, 0.0, 10.98], [-3.79, -2.19, 12.04], [-3.79, 0.0, 13.4], [-3.79, -2.19, 14.45], [-5.68, -1.09, 15.0], [-3.79, -2.19, 16.72], [-5.68, -1.09, 17.27], [-5.68, -3.28, 18.32], [-5.68, -1.09, 19.67], [-7.54, -0.0, 20.71], [-3.86, -2.24, 21.31], [-3.67, -0.12, 23.03], [-3.88, -2.26, 23.62], [-5.52, -0.91, 24.81], [-5.68, 1.1, 7.1], [-7.57, 2.19, 8.17], [-7.57, 0.0, 8.74], [-7.57, 2.19, 10.42], [-0.0, 0.0, 10.98], [-5.68, 1.09, 12.04], [-5.68, 3.28, 13.4], [-5.68, 1.09, 14.45], [-7.57, 2.19, 15.0], [-5.68, 1.09, 16.72], [-7.57, 2.19, 17.27], [-7.57, 0.0, 18.32], [-7.56, 2.18, 19.69], [-0.01, 0.0, 20.74], [-5.61, 1.09, 21.3], [-5.63, 3.32, 22.95], [-5.63, 1.11, 23.55], [-7.51, 2.18, 24.32], [-1.89, 1.1, 7.1], [-3.79, 2.19, 8.17], [-3.78, 0.0, 8.74], [-3.79, 2.19, 10.42], [-5.68, 3.28, 10.98], [-1.89, 1.09, 12.04], [-1.89, 3.28, 13.4], [-1.89, 1.09, 14.45], [-3.79, 2.19, 15.0], [-1.89, 1.09, 16.72], [-3.79, 2.19, 17.27], [-3.79, 0.0, 18.32], [-3.79, 2.2, 19.67], [-5.65, 3.29, 20.72], [-1.92, 1.09, 21.26], [-1.88, 3.26, 22.91], [-1.92, 1.15, 23.52], [-3.78, 2.1, 24.42], [-3.78, 4.38, 7.1], [-5.68, 5.46, 8.17], [-5.68, 3.28, 8.74], [-5.68, 5.47, 10.42], [-5.68, -3.28, 10.98], [-3.79, 4.37, 12.04], [-3.79, 6.56, 13.4], [-3.79, 4.37, 14.45], [-5.68, 5.46, 15.0], [-3.79, 4.37, 16.72], [-5.68, 5.46, 17.27], [-5.68, 3.28, 18.32], [-5.68, 5.46, 19.68], [-5.71, -3.3, 20.73], [-3.76, 4.41, 21.29], [-3.87, 6.61, 23.06], [-3.76, 4.37, 23.6], [-5.87, 5.29, 24.8], [-7.57, 4.38, 7.1], [-7.57, -4.37, 8.17], [-9.46, 3.28, 8.74], [-7.57, -4.37, 10.42], [-1.89, 3.28, 10.98], [-7.57, 4.37, 12.04], [-5.68, -3.28, 13.4], [-7.57, 4.37, 14.45], [-7.57, -4.37, 15.0], [-7.57, 4.37, 16.72], [-7.57, -4.37, 17.27], [-9.47, 3.28, 18.32], [-7.58, -4.39, 19.68], [-1.9, 3.29, 20.69], [-7.57, 4.36, 21.28], [-5.78, -3.32, 23.1], [-7.53, 4.29, 23.55], [-0.76, 2.98, 25.2], [-7.57, -2.18, 7.1], [-1.89, 5.46, 8.17], [-1.89, 3.28, 8.74], [-1.89, 5.47, 10.42], [-3.79, 6.56, 10.98], [-7.57, -2.19, 12.04], [-7.57, 0.0, 13.4], [-7.57, -2.19, 14.45], [-1.89, 5.46, 15.0], [-7.57, -2.19, 16.72], [-1.89, 5.46, 17.27], [-1.89, 3.28, 18.32], [-1.89, 5.49, 19.68], [-3.81, 6.57, 20.77], [-7.57, -2.19, 21.26], [-7.47, -0.04, 22.94], [-7.63, -2.13, 23.54], [-1.9, 5.48, 24.37], [-1.89, 7.65, 7.1], [-1.89, -1.09, 8.17], [-3.78, 6.56, 8.74], [-1.89, -1.09, 10.42], [-3.79, 0.0, 10.98], [-1.89, 7.65, 12.04], [-1.89, 9.84, 13.4], [-1.89, 7.65, 14.45], [-1.89, -1.09, 15.0], [-1.89, 7.65, 16.72], [-1.89, -1.09, 17.27], [-3.79, 6.56, 18.32], [-1.9, -1.11, 19.7], [-3.77, -0.05, 20.74], [-1.88, 7.65, 21.31], [-0.06, 0.08, 23.02], [-1.8, 7.61, 23.55], [-2.89, 8.51, 25.22], [-6.38, 4.01, 37.76], [-7.58, 0.65, 37.17], [-8.16, 3.12, 36.41], [-5.7, 2.32, 36.06], [-6.19, 4.8, 35.23], [-7.62, 0.66, 34.47], [-8.08, 3.14, 33.9], [-5.72, 2.32, 33.23], [-6.19, 4.78, 32.51], [-7.61, 0.68, 31.88], [-8.09, 3.13, 31.09], [-5.71, 2.31, 30.45], [-6.19, 4.76, 29.83], [-7.61, 0.68, 29.21], [-4.16, 6.39, 28.37], [-5.76, 2.24, 27.43], [-6.08, 4.84, 27.01], [-7.69, 0.41, 26.66], [-5.43, -0.91, 37.76], [-6.63, -4.27, 37.17], [-7.21, -1.8, 36.41], [-4.75, -2.6, 36.06], [-5.25, -0.12, 35.23], [-6.68, -4.25, 34.47], [-7.14, -1.78, 33.9], [-4.77, -2.6, 33.23], [-5.25, -0.14, 32.51], [-6.67, -4.24, 31.88], [-7.15, -1.77, 31.1], [-4.78, -2.6, 30.46], [-5.25, -0.14, 29.81], [-6.67, -4.27, 29.09], [-3.47, 1.56, 28.2], [-5.03, -2.66, 27.99], [-5.3, -0.26, 27.05], [-6.84, -5.52, 26.63], [-2.59, 7.29, 37.76], [-3.79, 3.93, 37.17], [-4.37, 6.39, 36.41], [-1.91, 5.6, 36.06], [-2.41, 8.08, 35.23], [-3.84, 3.94, 34.47], [-4.3, 6.42, 33.9], [-1.93, 5.6, 33.23], [-2.41, 8.06, 32.51], [-3.83, 3.96, 31.88], [-4.31, 6.42, 31.1], [-1.93, 5.6, 30.42], [-2.41, 8.04, 29.88], [-3.82, 3.98, 29.22], [-7.83, 3.09, 28.42], [-1.97, 5.57, 27.75], [-2.34, 8.11, 27.13], [-3.74, 3.86, 26.72], [-1.64, 2.37, 37.76], [-2.84, -0.99, 37.17], [-3.42, 1.48, 36.41], [-0.96, 0.68, 36.06], [-1.46, 3.16, 35.23], [-2.89, -0.97, 34.47], [-3.35, 1.5, 33.9], [-0.99, 0.68, 33.23], [-1.46, 3.14, 32.51], [-2.88, -0.96, 31.88], [-3.35, 1.51, 31.06], [-0.98, 0.67, 30.44], [-1.45, 3.14, 29.86], [-2.88, -0.95, 29.08], [-7.23, -1.74, 28.26], [-1.18, 0.71, 27.92], [-1.4, 3.14, 27.1], [-3.24, -2.11, 26.67]], "largest_force_eV_per_A": 0.041}, "notes_on_the_results": {"warnings": ["The joined cell has rearranged, moving an atom of F in YOF by 1.3 Å and an atom of Si in TiSi₂ by 1.3 Å, and another search could end elsewhere."]}, "run_times": ["structure search with the learned potential PET-MAD and D3 (198 atoms): 495 s on 16 vCPUs (AMD EPYC).", "r²SCAN+rVV10 potentials and edges of a bulk crystal in our DFT code (6 atoms): 11 s on 16 vCPUs (AMD EPYC).", "HSE06 band edges of a bulk crystal in our DFT code (6 atoms): 9 s on 16 vCPUs (AMD EPYC).", "r²SCAN+rVV10 relaxation of a slab in our DFT code, 3 runs (72 to 198 atoms): 43 to 525 s each on 16 vCPUs (AMD EPYC).", "r²SCAN+rVV10 single point of a slab in our DFT code (198 atoms): 287 s on 60 vCPUs (Intel Xeon).", "r²SCAN+rVV10 single point of a slab in our DFT code, 2 runs (72 to 126 atoms): 23 to 141 s each on 16 vCPUs (AMD EPYC)."]}